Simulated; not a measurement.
{"material": "P2₁/m TiS₃(001) on Fm-3m SrF₂(111)", "family": "junctions of semiconductors and insulators", "design": {"substrate": "SrF2", "film": "TiS3", "fit": 1}, "method": "One abrupt interface between two stoichiometric slabs in vacuum, at 0 K, with the film strained to the substrate. Indices are on the axes of each space group's standard setting. Each crystal was relaxed beforehand in r²SCAN+rVV10 in VASP. The learned potential PET-MAD ranked its faces and endings, and with D3 chose the arrangement, and but for magnetic metals and some other magnets set the film's thinning and inner displacements and each slab's far face, which DFT holds as they are. r²SCAN+rVV10 in our DFT code (PAW, 480 eV, dipole correction) relaxed up to 6 Å on each side of the interface, and the same atoms of each slab alone, for up to three pairs of endings. The values are those of the pair with the highest work of separation less the cost of its two cuts, which is the potential's less what the bare slabs gain in DFT. Band edges are those of the unstrained bulk crystals in HSE06, plus any spin–orbit shift from r²SCAN in VASP, lined up by the atoms' potentials in each slab's middle, and followed to the interface along any field there.", "check_against_measurements": {"summary": "The valence offsets were compared with published measurements on 103 pairs, whatever face was measured, and the conduction offsets on 40, many of them derived from measured gaps. They were 0.91 and 0.93 eV off (root mean square). Half of the valence offsets were within 0.38 eV, but 19 missed by over 1 eV, and the worst by 3.9 eV. Sorted afterwards, those with a face that is said to be made neutral by a partly filled plane, or with a warning of a field, did no better than predicting no change, and those with a gap of over 6 eV were about 1.2 eV off. The work and the dipole are unchecked. About a fifth of the library was added after this comparison: most of its magnets, ordered alloys and semimetals, every crystal of over 24 atoms, and those with Pr, Nd or a noble gas.", "properties": {"valence offset": {"bar": "missed, with a mean error in a change of 0.92 eV, against a bar of 0.35 and 1.76 for predicting no change", "least_change_taken_as_resolved": "0.95 eV"}, "conduction offset": {"bar": "missed, with a mean error in a change of 0.70 eV, against a bar of 0.35 and 1.42 for predicting no change", "least_change_taken_as_resolved": "0.95 eV"}}}, "known_limit": "Our DFT code often warns that a k-mesh, which is shifted off Γ, lacks the crystal's symmetry. For 107 bulk crystals with that warning, the HSE06 gaps were within 0.1 eV of VASP's. Its effect on the slabs is untested.", "warnings": ["Nothing tests how far the two crystals would react in time, or whether this interface could be grown. Other faces, endings or oxygen contents can give very different values."], "substrate": {"formula": "SrF2", "space_group": "Fm-3m", "lattice_lengths_A": [5.774, 5.774, 5.774], "face": "(111)", "cells_in_the_ending": 1, "outer_planes_before_relaxing": "F, Sr at 0.8 Å, F at 1.7 Å", "on_the_relaxed_bare_face": "each element's outermost atom lies at a depth of 0.0 Å for F and 0.8 Å for Sr", "hse06_gap_eV": 9.07, "r2scan_rvv10_gap_without_spin_orbit_coupling_eV": 7.5, "spin_orbit_coupling_included": true, "bare_ionisation_energy_eV": 9.4, "bare_electron_affinity_eV": 0.33}, "film": {"formula": "TiS3", "space_group": "P2_1/m", "lattice_lengths_A": [4.988, 3.403, 8.81], "face": "(001)", "cells_in_the_ending": 1, "outer_planes_before_relaxing": "S₂, Ti at 1.5 Å, S at 2.4 Å", "on_the_relaxed_bare_face": "each element's outermost atom lies at a depth of 0.0 Å for S and 1.5 Å for Ti", "note": "The lattice lengths are the unstrained crystal's, and the bare levels the strained film's.", "hse06_gap_eV": 1.09, "r2scan_rvv10_gap_without_spin_orbit_coupling_eV": 0.49, "spin_orbit_coupling_included": false, "bare_ionisation_energy_eV": 5.97, "bare_electron_affinity_eV": 4.88}, "fit": "4 cells of TiS₃(001) on 5 of SrF₂(111), with [010] along [1-21], in 72.2 Å² and 186 atoms; the film is strained by +3.9% and +2.3% in the plane and −1.6% along its normal", "values": {"valence_offset_eV": 3.42, "conduction_offset_eV": -4.56, "work_of_separation_J_per_m2": 0.3, "shortest_distance_across_A": 3.13, "interface_dipole_eV": -0.01, "alignment": "straddling (type I), with the lower conduction edge in TiS₃ and the higher valence edge in TiS₃"}, "standard_errors": {}, "definitions": {"valence_offset_eV": "The film's valence edge less the substrate's.", "conduction_offset_eV": "The film's conduction edge less the substrate's.", "work_of_separation_J_per_m2": "The energy to part the interface into two relaxed slabs, with the film still strained.", "shortest_distance_across_A": "The shortest distance between an atom of the substrate and one of the film.", "interface_dipole_eV": "How far joining raises the film's levels against the substrate's, from where a common vacuum level puts them."}, "search": ["the learned potential PET-MAD, with D3's dispersion, relaxed 32 placings, and has a work of separation of 0.33 J/m² for this one", "SrF₂ ends, before relaxing and in one cell of its face, in F, Sr at 0.8 Å, F at 1.7 Å", "TiS₃ ends, before relaxing and in one cell of its face, in S₂, Ti at 1.5 Å, S at 2.4 Å"], "other_endings": [], "bonding": "shortest distance across 3.13 Å (S–F, the film's atom first); contacts within 1.17 times their covalent radii and 0.7 Å of both atoms' shortest: S–Sr 2.8 per nm² at 3.42 Å", "structure": {"cell_A": [[0.0, 7.072, 0.0], [-10.207, -3.536, 0.0], [0.0, 0.0, 57.6]], "symbols": "F Sr F F Sr F F Sr F F Sr F F Sr F F Sr F F Sr F F Sr F F Sr F F Sr F F Sr F F Sr F F Sr F F Sr F F Sr F F Sr F F Sr F F Sr F F Sr F F Sr F F Sr F F Sr F F Sr F F Sr F F Sr F F Sr F F Sr F F Sr F F Sr F F Sr F S S Ti S S Ti S S S S Ti S S Ti S S S S Ti S S Ti S S S S Ti S S Ti S S S S Ti S S Ti S S S S Ti S S Ti S S S S Ti S S Ti S S S S Ti S S Ti S S S S Ti S S Ti S S S S Ti S S Ti S S S S Ti S S Ti S S S S Ti S S Ti S S", "substrate_atoms": 90, "positions_from_the_learned_potential_A": [[-8.16, 0.0, 7.02], [-6.12, 1.18, 7.83], [-8.16, 2.36, 8.67], [-6.12, 1.18, 10.31], [-8.17, 2.36, 11.15], [-8.17, -0.0, 11.99], [-8.17, 2.36, 13.65], [-8.17, -0.0, 14.49], [-6.12, 1.18, 15.32], [-8.17, -0.0, 16.99], [-6.12, 1.18, 17.82], [-8.17, 2.36, 18.65], [-6.12, 1.18, 20.32], [-8.17, 2.35, 21.17], [-8.16, -0.0, 22.0], [-8.17, 2.36, 23.63], [-8.17, -0.01, 24.5], [-6.13, 1.18, 25.25], [-4.08, 0.0, 7.02], [-2.04, 1.18, 7.83], [-4.08, 2.36, 8.67], [-2.04, 1.18, 10.31], [-4.08, 2.36, 11.15], [-4.08, -0.0, 11.99], [-4.08, 2.36, 13.65], [-4.08, -0.0, 14.49], [-2.04, 1.18, 15.32], [-4.08, -0.0, 16.99], [-2.04, 1.18, 17.82], [-4.08, 2.36, 18.65], [-2.04, 1.18, 20.32], [-4.08, 2.35, 21.17], [-4.09, -0.0, 22.0], [-4.09, 2.36, 23.63], [-4.08, -0.01, 24.5], [-2.04, 1.18, 25.25], [-6.12, 3.54, 7.02], [-4.08, 4.71, 7.83], [-6.12, -1.18, 8.67], [-4.08, 4.72, 10.31], [-6.13, -1.18, 11.15], [-6.12, 3.54, 11.99], [-6.12, -1.18, 13.65], [-6.12, 3.54, 14.49], [-4.08, 4.71, 15.32], [-6.12, 3.54, 16.99], [-4.08, 4.71, 17.82], [-6.12, -1.18, 18.65], [-4.08, 4.71, 20.32], [-6.13, -1.18, 21.17], [-6.12, 3.53, 22.0], [-6.13, -1.18, 23.64], [-6.13, 3.53, 24.49], [-4.08, 4.71, 25.27], [-10.2, -3.53, 7.02], [-8.16, -2.36, 7.83], [-10.2, -1.18, 8.67], [-8.16, -2.36, 10.31], [-0.0, 2.36, 11.15], [0.0, 0.0, 11.99], [-10.21, -1.18, 13.65], [0.0, 0.0, 14.49], [-8.17, -2.36, 15.32], [0.0, 0.0, 16.99], [-8.17, -2.36, 17.82], [-10.21, -1.18, 18.65], [-8.17, -2.36, 20.32], [-0.0, 2.36, 21.17], [-0.0, 7.07, 21.99], [-10.21, -1.18, 23.63], [-10.2, 3.53, 24.48], [-8.17, -2.36, 25.27], [-2.04, 3.54, 7.02], [-10.2, 1.18, 7.83], [-2.04, 5.89, 8.67], [-10.21, 1.18, 10.31], [-2.04, 5.89, 11.15], [-2.04, 3.54, 11.99], [-2.04, 5.89, 13.65], [-2.04, 3.54, 14.49], [-0.0, 4.71, 15.32], [-2.04, 3.54, 16.99], [0.0, 4.71, 17.82], [-2.04, 5.89, 18.65], [0.0, 4.71, 20.32], [-2.05, 5.89, 21.17], [-2.04, 3.53, 21.99], [-2.05, 5.89, 23.63], [-2.05, 3.53, 24.48], [-0.01, 4.71, 25.25], [-1.82, 1.25, 50.58], [-4.89, 1.23, 50.58], [-5.91, -0.53, 49.11], [-3.35, -0.53, 48.23], [-5.9, 1.24, 47.39], [-3.36, 1.24, 46.51], [-4.38, -0.51, 45.05], [-2.35, -0.54, 45.02], [-5.76, 1.27, 42.01], [-3.72, 1.22, 41.99], [-4.75, -0.52, 40.53], [-2.19, -0.53, 39.64], [-4.75, 1.24, 38.79], [-2.19, 1.24, 37.91], [-3.22, -0.51, 36.45], [-6.29, -0.54, 36.42], [-4.59, 1.27, 33.41], [-2.56, 1.22, 33.39], [-3.58, -0.52, 31.93], [-6.13, -0.53, 31.05], [-3.58, 1.24, 30.21], [-6.13, 1.24, 29.33], [-2.06, -0.55, 27.91], [-5.12, -0.52, 27.86], [-6.92, -2.28, 50.58], [-9.99, -2.31, 50.58], [-0.8, 6.55, 49.11], [-8.46, 3.01, 48.23], [-0.8, 1.24, 47.39], [-8.46, -2.29, 46.51], [-9.48, 3.03, 45.05], [-7.45, 2.99, 45.02], [-0.65, 1.27, 42.01], [-8.83, -2.31, 41.99], [-9.85, 3.01, 40.53], [-7.3, 3.01, 39.64], [-9.85, -2.29, 38.79], [-7.3, -2.29, 37.91], [-8.32, 3.03, 36.45], [-1.18, 6.53, 36.42], [-9.7, -2.26, 33.41], [-7.66, -2.31, 33.39], [-8.69, 3.01, 31.93], [-1.02, 6.55, 31.06], [-8.69, -2.29, 30.21], [-1.05, 1.25, 29.33], [-7.15, 3.01, 27.88], [-0.03, 6.58, 27.85], [-1.82, 4.79, 50.58], [-4.89, 4.76, 50.58], [-5.91, 3.01, 49.11], [-3.35, 3.01, 48.23], [-5.9, 4.78, 47.39], [-3.36, 4.78, 46.51], [-4.38, 3.03, 45.05], [-2.35, 2.99, 45.02], [-5.76, 4.81, 42.01], [-3.72, 4.76, 41.99], [-4.75, 3.01, 40.53], [-2.19, 3.01, 39.64], [-4.75, 4.78, 38.79], [-2.19, 4.78, 37.91], [-3.22, 3.03, 36.45], [-6.29, 2.99, 36.42], [-4.59, 4.81, 33.41], [-2.56, 4.76, 33.39], [-3.58, 3.01, 31.93], [-6.13, 3.02, 31.05], [-3.59, 4.78, 30.21], [-6.13, 4.78, 29.32], [-2.04, 3.06, 27.86], [-5.12, 3.0, 27.87], [-6.92, 1.25, 50.58], [-9.99, 1.23, 50.58], [-0.8, 3.01, 49.11], [-8.46, -0.53, 48.23], [-0.8, 4.78, 47.39], [-8.46, 1.24, 46.51], [-9.48, -0.51, 45.05], [-7.45, -0.54, 45.02], [-0.65, 4.81, 42.01], [-8.83, 1.22, 41.99], [-9.85, -0.52, 40.53], [-7.3, -0.53, 39.64], [-9.85, 1.24, 38.79], [-7.3, 1.24, 37.91], [-8.32, -0.51, 36.45], [-1.18, 2.99, 36.42], [-9.7, 1.27, 33.41], [-7.66, 1.22, 33.39], [-8.69, -0.52, 31.93], [-1.04, 3.01, 31.06], [-8.69, 1.24, 30.21], [-1.01, 4.78, 29.33], [-7.15, -0.51, 27.87], [-0.01, 2.98, 27.9]], "relaxed_positions_A": [[-8.16, 0.0, 7.02], [-6.12, 1.18, 7.83], [-8.16, 2.36, 8.67], [-6.12, 1.18, 10.31], [-8.17, 2.36, 11.15], [-8.17, 0.0, 11.99], [-8.17, 2.36, 13.65], [-8.17, 0.0, 14.49], [-6.12, 1.18, 15.32], [-8.17, 0.0, 16.99], [-6.12, 1.18, 17.82], [-8.17, 2.36, 18.65], [-6.12, 1.18, 20.32], [-8.17, 2.36, 21.15], [-8.16, 0.0, 21.99], [-8.16, 2.36, 23.63], [-8.17, 0.0, 24.47], [-6.12, 1.19, 25.27], [-4.08, 0.0, 7.02], [-2.04, 1.18, 7.83], [-4.08, 2.36, 8.67], [-2.04, 1.18, 10.31], [-4.08, 2.36, 11.15], [-4.08, 0.0, 11.99], [-4.08, 2.36, 13.65], [-4.08, 0.0, 14.49], [-2.04, 1.18, 15.32], [-4.08, 0.0, 16.99], [-2.04, 1.18, 17.82], [-4.08, 2.36, 18.65], [-2.04, 1.18, 20.32], [-4.08, 2.36, 21.15], [-4.08, 0.0, 22.0], [-4.08, 2.36, 23.63], [-4.08, 0.0, 24.47], [-2.03, 1.19, 25.26], [-6.12, 3.54, 7.02], [-4.08, 4.71, 7.83], [-6.12, -1.18, 8.67], [-4.08, 4.72, 10.31], [-6.13, -1.18, 11.15], [-6.12, 3.54, 11.99], [-6.12, -1.18, 13.65], [-6.12, 3.54, 14.49], [-4.08, 4.71, 15.32], [-6.12, 3.54, 16.99], [-4.08, 4.71, 17.82], [-6.12, -1.18, 18.65], [-4.08, 4.71, 20.32], [-6.12, -1.18, 21.15], [-6.12, 3.54, 21.99], [-6.12, -1.17, 23.63], [-6.12, 3.54, 24.46], [-4.08, 4.72, 25.27], [-10.2, -3.53, 7.02], [-8.16, -2.36, 7.83], [-10.2, -1.18, 8.67], [-8.16, -2.36, 10.31], [-0.0, 2.36, 11.15], [0.0, 0.0, 11.99], [-10.21, -1.18, 13.65], [0.0, 0.0, 14.49], [-8.17, -2.36, 15.32], [0.0, 0.0, 16.99], [-8.17, -2.36, 17.82], [-10.21, -1.18, 18.65], [-8.17, -2.36, 20.32], [0.0, 2.36, 21.15], [0.0, 7.07, 21.99], [-10.21, -1.17, 23.62], [-10.2, 3.54, 24.45], [-8.17, -2.35, 25.27], [-2.04, 3.54, 7.02], [-10.2, 1.18, 7.83], [-2.04, 5.89, 8.67], [-10.21, 1.18, 10.31], [-2.04, 5.89, 11.15], [-2.04, 3.54, 11.99], [-2.04, 5.89, 13.65], [-2.04, 3.54, 14.49], [0.0, 4.71, 15.32], [-2.04, 3.54, 16.99], [0.0, 4.71, 17.82], [-2.04, 5.89, 18.65], [0.0, 4.71, 20.32], [-2.04, 5.9, 21.15], [-2.04, 3.54, 21.99], [-2.04, 5.9, 23.62], [-2.05, 3.54, 24.45], [-0.01, 4.72, 25.26], [-1.82, 1.24, 50.58], [-4.89, 1.22, 50.59], [-5.91, -0.54, 49.12], [-3.35, -0.54, 48.23], [-5.91, 1.23, 47.4], [-3.36, 1.23, 46.52], [-4.38, -0.52, 45.06], [-2.35, -0.55, 45.03], [-5.76, 1.27, 42.02], [-3.72, 1.21, 42.0], [-4.75, -0.53, 40.53], [-2.2, -0.54, 39.65], [-4.75, 1.23, 38.8], [-2.19, 1.23, 37.92], [-3.22, -0.52, 36.46], [-6.29, -0.55, 36.43], [-4.59, 1.27, 33.42], [-2.56, 1.21, 33.4], [-3.58, -0.53, 31.93], [-6.13, -0.53, 31.05], [-3.58, 1.24, 30.2], [-6.13, 1.24, 29.32], [-2.05, -0.56, 27.86], [-5.12, -0.53, 27.84], [-6.92, -2.29, 50.58], [-9.99, -2.32, 50.59], [-0.8, 6.54, 49.12], [-8.46, 3.0, 48.23], [-0.8, 1.23, 47.4], [-8.46, -2.3, 46.52], [-9.48, 3.02, 45.06], [-7.45, 2.98, 45.03], [-0.65, 1.27, 42.02], [-8.83, -2.32, 42.0], [-9.85, 3.0, 40.53], [-7.3, 3.0, 39.65], [-9.85, -2.3, 38.8], [-7.3, -2.3, 37.92], [-8.32, 3.02, 36.46], [-1.19, 6.52, 36.43], [-9.7, -2.27, 33.42], [-7.66, -2.32, 33.4], [-8.69, 3.0, 31.93], [-1.02, 6.54, 31.05], [-8.69, -2.3, 30.2], [-1.05, 1.23, 29.32], [-7.15, 2.99, 27.85], [-0.02, 6.57, 27.84], [-1.82, 4.78, 50.58], [-4.89, 4.75, 50.59], [-5.91, 3.0, 49.12], [-3.35, 3.0, 48.23], [-5.91, 4.77, 47.4], [-3.36, 4.77, 46.52], [-4.38, 3.02, 45.06], [-2.35, 2.98, 45.03], [-5.76, 4.8, 42.02], [-3.72, 4.75, 42.0], [-4.75, 3.0, 40.53], [-2.2, 3.0, 39.65], [-4.75, 4.77, 38.8], [-2.19, 4.77, 37.92], [-3.22, 3.02, 36.46], [-6.29, 2.98, 36.43], [-4.59, 4.8, 33.42], [-2.56, 4.75, 33.4], [-3.58, 3.0, 31.93], [-6.13, 3.01, 31.05], [-3.59, 4.77, 30.2], [-6.13, 4.77, 29.32], [-2.04, 3.04, 27.84], [-5.12, 3.0, 27.85], [-6.92, 1.24, 50.58], [-9.99, 1.22, 50.59], [-0.8, 3.0, 49.12], [-8.46, -0.54, 48.23], [-0.8, 4.77, 47.4], [-8.46, 1.23, 46.52], [-9.48, -0.52, 45.06], [-7.45, -0.55, 45.03], [-0.65, 4.8, 42.02], [-8.83, 1.21, 42.0], [-9.85, -0.53, 40.53], [-7.3, -0.54, 39.65], [-9.85, 1.23, 38.8], [-7.3, 1.23, 37.92], [-8.32, -0.52, 36.46], [-1.19, 2.98, 36.43], [-9.7, 1.27, 33.42], [-7.66, 1.21, 33.4], [-8.69, -0.53, 31.93], [-1.04, 3.0, 31.05], [-8.69, 1.24, 30.2], [-1.01, 4.77, 29.32], [-7.15, -0.53, 27.85], [-0.01, 2.97, 27.86]], "largest_force_eV_per_A": 0.056}, "notes_on_the_results": {"warnings": ["In the slab of TiS₃, the elements' potentials have shifted from the bulk's by amounts that differ by 0.25 eV, and their mean places its edges."]}, "run_times": ["structure search with the learned potential PET-MAD and D3 (186 atoms): 293 s on 16 vCPUs (AMD EPYC).", "r²SCAN+rVV10 potentials and edges of a bulk crystal in our DFT code, 2 runs (3 to 8 atoms): 4 to 8 s each on 16 vCPUs (AMD EPYC, Intel Xeon).", "HSE06 band edges of a bulk crystal in our DFT code, 2 runs (3 to 8 atoms): 6 to 9 s each on 16 vCPUs (AMD EPYC, Intel Xeon).", "r²SCAN+rVV10 relaxation of a slab in our DFT code, 3 runs (90 to 186 atoms): 36 to 926 s each on 16 vCPUs (AMD EPYC, Intel Xeon).", "r²SCAN+rVV10 single point of a slab in our DFT code, 3 runs (90 to 186 atoms): 35 to 277 s each on 16 vCPUs (AMD EPYC, Intel Xeon)."]}